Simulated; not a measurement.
{"material": "P2₁/c La₂Si₂O₇(100) on P6₃/mmc BaAgSb(0001)", "family": "junctions of semiconductors and insulators", "design": {"substrate": "BaAgSb", "film": "La2Si2O7", "fit": 1}, "method": "One abrupt interface between two stoichiometric slabs in vacuum, at 0 K, with the film strained to the substrate. Indices are on the axes of each space group's standard setting. Each crystal was relaxed beforehand in r²SCAN+rVV10 in VASP. The learned potential PET-MAD ranked its faces and endings, and with D3 chose the arrangement, and but for magnetic metals and some other magnets set the film's thinning and inner displacements and each slab's far face, which DFT holds as they are. r²SCAN+rVV10 in our DFT code (PAW, 480 eV, dipole correction) relaxed up to 6 Å on each side of the interface, and the same atoms of each slab alone, for up to three pairs of endings. The values are those of the pair with the highest work of separation less the cost of its two cuts, which is the potential's less what the bare slabs gain in DFT. Band edges are those of the unstrained bulk crystals in HSE06, plus any spin–orbit shift from r²SCAN in VASP, lined up by the atoms' potentials in each slab's middle, and followed to the interface along any field there.", "check_against_measurements": {"summary": "The valence offsets were compared with published measurements on 103 pairs, whatever face was measured, and the conduction offsets on 40, many of them derived from measured gaps. They were 0.91 and 0.93 eV off (root mean square). Half of the valence offsets were within 0.38 eV, but 19 missed by over 1 eV, and the worst by 3.9 eV. Sorted afterwards, those with a face that is said to be made neutral by a partly filled plane, or with a warning of a field, did no better than predicting no change, and those with a gap of over 6 eV were about 1.2 eV off. The work and the dipole are unchecked. About a fifth of the library was added after this comparison: most of its magnets, ordered alloys and semimetals, every crystal of over 24 atoms, and those with Pr, Nd or a noble gas.", "properties": {"valence offset": {"bar": "missed, with a mean error in a change of 0.92 eV, against a bar of 0.35 and 1.76 for predicting no change", "least_change_taken_as_resolved": "0.95 eV"}, "conduction offset": {"bar": "missed, with a mean error in a change of 0.70 eV, against a bar of 0.35 and 1.42 for predicting no change", "least_change_taken_as_resolved": "0.95 eV"}}}, "warnings": ["Only those faces of La₂Si₂O₇ that have small cells were tried, so it may have one of lower energy.", "Nothing tests how far the two crystals would react in time, or whether this interface could be grown. Other faces, endings or oxygen contents can give very different values."], "caution": "Some of these results are doubtful; see the notes after them.", "substrate": {"formula": "BaAgSb", "space_group": "P6_3/mmc", "lattice_lengths_A": [4.844, 4.844, 9.208], "face": "(0001)", "cells_in_the_ending": 2, "outer_planes_before_relaxing": "Ba, Ag₂Sb₂ at 2.3 Å", "on_the_relaxed_bare_face": "each element's outermost atom lies at a depth of 0.0 Å for Ba, 1.7 Å for Sb and 1.8 Å for Ag", "hse06_gap_eV": 0.35, "r2scan_rvv10_gap_without_spin_orbit_coupling_eV": 0.26, "spin_orbit_coupling_included": true, "bare_ionisation_energy_eV": 1.09, "bare_electron_affinity_eV": 0.74}, "film": {"formula": "La2Si2O7", "space_group": "P2_1/c", "lattice_lengths_A": [5.424, 8.746, 14.177], "face": "(100)", "cells_in_the_ending": 1, "outer_planes_before_relaxing": "La₂, O₂ at 0.5 Å, O₆ at 1.4 Å, La₂Si₂O₄ at 1.7 Å (the cut goes through a plane of La₄O₂, and leaves it partly filled, with La₂)", "on_the_relaxed_bare_face": "each element's outermost atom lies at a depth of 0.0 Å for La, 0.1 Å for O and 1.0 Å for Si", "note": "The lattice lengths are the unstrained crystal's, and the bare levels the strained film's.", "hse06_gap_eV": 6.95, "r2scan_rvv10_gap_without_spin_orbit_coupling_eV": 5.57, "spin_orbit_coupling_included": true, "bare_ionisation_energy_eV": 5.96, "bare_electron_affinity_eV": -0.98}, "fit": "1 cell of La₂Si₂O₇(100) on 6 of BaAgSb(0001), with [010] along [01-10], in 121.9 Å² and 266 atoms; the film is strained by +2.5% and −4.1% in the plane and +0.9% along its normal", "values": {"valence_offset_eV": -5.11, "conduction_offset_eV": 1.49, "work_of_separation_J_per_m2": 1.23, "shortest_distance_across_A": 2.57, "interface_dipole_eV": -0.24, "alignment": "straddling (type I), with the lower conduction edge in BaAgSb and the higher valence edge in BaAgSb"}, "standard_errors": {}, "definitions": {"valence_offset_eV": "The film's valence edge less the substrate's.", "conduction_offset_eV": "The film's conduction edge less the substrate's.", "work_of_separation_J_per_m2": "The energy to part the interface into two relaxed slabs, with the film still strained.", "shortest_distance_across_A": "The shortest distance between an atom of the substrate and one of the film.", "interface_dipole_eV": "How far joining raises the film's levels against the substrate's, from where a common vacuum level puts them."}, "search": ["the learned potential PET-MAD, with D3's dispersion, relaxed 32 placings, and has a work of separation of 1.27 J/m² for this one", "BaAgSb(0001) is made neutral by a partly filled outer plane, and ends, before relaxing and in 2 cells of its face, in Ba, Ag₂Sb₂ at 2.3 Å", "La₂Si₂O₇ ends, before relaxing and in one cell of its face, in La₂, O₂ at 0.5 Å, O₆ at 1.4 Å, La₂Si₂O₄ at 1.7 Å (the cut goes through a plane of La₄O₂, and leaves it partly filled, with La₂)"], "other_endings": [], "bonding": "shortest distance across 2.57 Å (O–Ba, the film's atom first); contacts within 1.17 times their covalent radii and 0.7 Å of both atoms' shortest: O–Ba 8.2 per nm² at 2.57–2.86 Å, La–Ag 1.6 per nm² at 3.08–3.18 Å, La–Sb 3.3 per nm² at 3.33–3.69 Å, Si–Ba 0.8 per nm² at 3.43 Å", "structure": {"cell_A": [[-7.266, -4.195, 0.0], [7.266, -12.585, 0.0], [0.0, 0.0, 56.0]], "symbols": "Ba Ag Sb Ag Sb Ba Ba Ag Sb Ag Sb Ba Ba Ag Sb Ag Sb Ba Ba Ag Sb Ag Sb Ba Ba Ag Sb Ag Sb Ba Ba Ag Sb Ag Sb Ba Ba Ag Sb Ag Sb Ba Ba Ag Sb Ag Sb Ba Ba Ag Sb Ag Sb Ba Ba Ag Sb Ag Sb Ba Ba Ag Sb Ag Sb Ba Ba Ag Sb Ag Sb Ba Ba Ag Sb Ag Sb Ba Ba Ag Sb Ag Sb Ba Ba Ag Sb Ag Sb Ba La La O O O O O O O O Si Si O O O O La La Si Si O O O O Si Si La La O O O O Si Si O O O O O O O O La La La La O O O O O O O O Si Si O O O O La La Si Si O O O O Si Si La La O O O O Si Si O O O O O O O O La La La La O O O O O O O O Si Si O O O O La La Si Si O O O O Si Si La La O O O O Si Si O O O O O O O O La La La La O O O O O O O O Si Si O O O O La La Si Si O O O O Si Si La La O O O O Si Si O O O O O O O O La La", "substrate_atoms": 90, "positions_from_the_learned_potential_A": [[4.73, -8.46, 6.53], [2.38, -7.02, 8.6], [0.01, -5.59, 8.56], [0.06, -11.15, 8.36], [-2.42, -9.79, 8.32], [-2.4, -12.57, 10.78], [-0.03, -8.4, 10.72], [-0.0, -5.59, 13.06], [2.42, -6.99, 13.06], [-2.42, -9.79, 13.06], [-0.0, -11.19, 13.06], [4.84, -8.39, 15.37], [-0.0, -8.39, 15.37], [2.42, -6.99, 17.67], [-0.0, -5.59, 17.67], [-0.0, -11.19, 17.67], [-2.42, -9.79, 17.67], [4.84, -8.39, 19.97], [-0.0, -8.39, 19.97], [-0.0, -5.59, 22.27], [2.42, -6.99, 22.27], [-2.42, -9.79, 22.27], [-0.0, -11.19, 22.27], [4.83, -8.42, 24.56], [-0.12, -8.33, 24.61], [2.24, -6.89, 26.55], [-0.16, -5.71, 27.25], [0.03, -11.22, 26.39], [-2.49, -9.89, 26.76], [-0.28, -10.34, 29.43], [2.3, -4.26, 6.53], [-0.05, -2.82, 8.6], [4.85, -13.98, 8.56], [-2.36, -6.95, 8.36], [-4.84, -5.59, 8.32], [-4.82, -8.38, 10.78], [-2.45, -4.21, 10.72], [-2.42, -1.4, 13.06], [-0.0, -2.8, 13.06], [-4.84, -5.59, 13.06], [-2.42, -6.99, 13.06], [2.42, -4.2, 15.37], [-2.42, -4.2, 15.37], [-0.0, -2.8, 17.67], [-2.42, -1.4, 17.67], [-2.42, -6.99, 17.67], [-4.84, -5.59, 17.67], [2.42, -4.2, 19.97], [-2.42, -4.2, 19.97], [-2.42, -1.4, 22.27], [-0.0, -2.8, 22.27], [-4.84, -5.59, 22.27], [-2.42, -6.99, 22.27], [2.4, -4.17, 24.62], [-2.41, -4.28, 24.64], [-0.0, -3.0, 26.83], [-2.3, -1.37, 26.76], [-2.49, -7.12, 26.99], [-4.87, -5.61, 26.8], [-2.92, -3.9, 29.31], [7.15, -12.65, 6.53], [4.8, -11.21, 8.6], [2.43, -9.78, 8.56], [2.49, -15.34, 8.36], [0.0, -13.98, 8.32], [0.02, -16.77, 10.78], [2.39, -12.6, 10.72], [2.42, -9.79, 13.06], [4.84, -11.19, 13.06], [-0.0, -13.98, 13.06], [2.42, -15.38, 13.06], [0.0, 0.0, 15.37], [2.42, -12.59, 15.37], [4.84, -11.19, 17.67], [2.42, -9.79, 17.67], [2.42, -15.38, 17.67], [-0.0, -13.98, 17.67], [0.0, 0.0, 19.97], [2.42, -12.59, 19.97], [2.42, -9.79, 22.27], [4.84, -11.19, 22.27], [-0.0, -13.98, 22.27], [2.42, -15.38, 22.27], [0.04, -16.76, 24.62], [2.51, -12.59, 24.54], [5.08, -11.02, 26.82], [2.43, -9.72, 26.72], [2.42, -15.36, 26.79], [0.16, -13.85, 27.26], [2.86, -12.34, 28.75], [0.11, -9.14, 49.46], [-4.36, -3.33, 49.47], [-3.41, -5.64, 49.23], [1.65, -11.11, 49.23], [-1.4, -7.51, 48.7], [2.26, -13.78, 48.71], [-1.23, -10.32, 48.3], [-2.66, -2.75, 48.31], [1.72, -8.38, 48.2], [-5.81, -4.34, 48.21], [-2.17, -6.14, 48.28], [1.46, -12.43, 48.28], [-0.11, -12.75, 48.07], [-1.11, -4.93, 48.07], [-0.07, -2.57, 48.06], [4.59, -8.27, 48.05], [3.63, -10.21, 47.8], [-5.18, -6.91, 47.8], [-1.34, -11.79, 47.58], [-1.33, -3.39, 47.59], [5.09, -12.14, 47.43], [-4.24, -9.13, 47.43], [2.1, -11.98, 46.81], [-2.88, -6.46, 46.8], [-5.87, -4.02, 46.61], [1.47, -8.17, 46.61], [3.74, -13.85, 46.33], [-2.08, -8.82, 46.34], [0.19, -9.03, 46.17], [-4.49, -3.34, 46.16], [0.18, -15.62, 46.24], [1.23, -6.62, 46.24], [2.24, -5.37, 46.07], [5.86, -11.67, 46.07], [-1.66, -3.28, 45.99], [-1.26, -11.45, 45.98], [-5.81, -5.45, 45.84], [2.68, -8.94, 45.84], [1.47, -4.02, 45.64], [5.07, -10.34, 45.63], [-3.87, -9.99, 44.99], [5.65, -12.9, 44.99], [1.06, -10.86, 44.74], [-3.33, -5.0, 44.74], [0.04, -2.56, 44.4], [4.52, -8.37, 44.4], [-2.26, -7.58, 44.17], [2.75, -13.05, 44.17], [-0.35, -9.34, 43.38], [-3.89, -2.98, 43.4], [-0.32, -12.12, 43.29], [-1.55, -4.43, 43.29], [2.9, -10.15, 43.2], [-4.86, -6.23, 43.2], [-1.11, -7.95, 43.07], [2.51, -14.24, 43.07], [0.93, -14.52, 42.86], [-0.08, -6.72, 42.87], [0.9, -4.31, 42.87], [5.61, -9.96, 42.86], [4.75, -12.06, 42.82], [-4.13, -8.8, 42.82], [-0.26, -13.5, 42.44], [-0.37, -5.17, 42.45], [-0.97, -1.52, 42.39], [-3.14, -11.16, 42.39], [3.16, -13.67, 41.67], [-1.93, -8.23, 41.66], [-4.81, -5.89, 41.61], [2.56, -10.02, 41.61], [-2.55, -3.14, 41.24], [-0.95, -10.6, 41.24], [1.29, -10.89, 41.18], [-3.41, -5.23, 41.2], [-6.01, -4.87, 41.19], [2.27, -8.48, 41.19], [3.3, -7.24, 40.99], [-0.32, -0.95, 40.99], [-0.7, -5.04, 40.86], [-0.21, -13.16, 40.85], [-4.76, -7.27, 40.77], [3.75, -10.75, 40.77], [2.55, -5.86, 40.68], [6.08, -12.21, 40.66], [-2.83, -11.83, 39.88], [-0.54, -2.13, 39.88], [2.15, -12.64, 39.64], [-2.32, -6.82, 39.64], [1.1, -4.37, 39.34], [5.56, -10.18, 39.34], [-1.2, -9.37, 39.1], [-3.5, -2.29, 39.11], [0.69, -11.15, 38.31], [-2.84, -4.79, 38.33], [0.73, -13.93, 38.22], [-0.51, -6.24, 38.22], [3.94, -11.96, 38.13], [-3.82, -8.04, 38.13], [-0.06, -9.76, 38.0], [-3.71, -3.46, 38.0], [-5.29, -3.75, 37.79], [0.96, -8.53, 37.8], [1.95, -6.12, 37.8], [6.65, -11.78, 37.79], [-1.47, -1.28, 37.75], [-3.08, -10.61, 37.75], [0.78, -15.32, 37.37], [0.67, -6.98, 37.38], [0.07, -3.33, 37.32], [-2.09, -12.97, 37.32], [-3.06, -2.9, 36.6], [-0.89, -10.04, 36.59], [-3.76, -7.7, 36.54], [3.61, -11.83, 36.54], [-1.51, -4.95, 36.16], [0.1, -12.41, 36.17], [2.34, -12.7, 36.11], [-2.37, -7.04, 36.13], [-4.96, -6.68, 36.12], [3.32, -10.29, 36.12], [4.35, -9.05, 35.92], [0.72, -2.76, 35.91], [0.34, -6.85, 35.79], [0.83, -14.97, 35.78], [-3.71, -9.08, 35.7], [4.8, -12.56, 35.7], [3.59, -7.67, 35.6], [-0.14, -1.43, 35.59], [-1.77, -13.62, 34.82], [0.48, -3.94, 34.82], [3.18, -14.48, 34.62], [-1.24, -8.61, 34.61], [2.16, -6.16, 34.27], [6.59, -11.99, 34.31], [-0.12, -11.27, 33.93], [-2.44, -4.12, 33.99], [1.81, -13.01, 33.23], [-1.8, -6.65, 33.32], [-5.43, -3.19, 33.08], [0.57, -8.07, 33.09], [4.81, -13.88, 32.97], [-2.69, -9.8, 33.08], [1.05, -11.64, 32.85], [-2.66, -5.35, 32.93], [-4.25, -5.63, 32.77], [2.04, -10.36, 32.67], [3.02, -7.91, 32.66], [0.39, -0.98, 32.68], [-0.48, -3.11, 32.68], [-2.0, -12.37, 32.67], [-5.42, -4.62, 32.3], [1.75, -8.82, 32.27], [1.1, -5.01, 32.32], [-1.16, -14.73, 32.33], [-1.97, -4.84, 31.52], [0.29, -12.02, 31.43], [-2.66, -9.39, 31.5], [4.55, -13.7, 31.38], [-0.34, -6.67, 31.1], [1.05, -14.41, 31.18], [3.25, -14.32, 30.65], [-1.34, -8.65, 30.99], [-3.88, -8.38, 31.17], [4.31, -12.1, 31.06], [5.37, -10.88, 30.88], [1.83, -4.51, 30.89], [1.43, -8.7, 30.67], [-5.32, -4.28, 30.72], [-2.59, -10.82, 30.71], [-1.49, -1.86, 30.65], [4.62, -9.53, 30.45], [0.96, -3.2, 30.5], [6.6, -11.5, 30.02], [1.76, -5.88, 30.03], [3.15, -7.72, 29.38], [0.28, -1.09, 29.36]], "relaxed_positions_A": [[4.73, -8.46, 6.53], [2.38, -7.02, 8.6], [0.01, -5.59, 8.56], [0.06, -11.15, 8.36], [-2.42, -9.79, 8.32], [-2.4, -12.57, 10.78], [-0.03, -8.4, 10.72], [0.0, -5.59, 13.06], [2.42, -6.99, 13.06], [-2.42, -9.79, 13.06], [0.0, -11.19, 13.06], [4.84, -8.39, 15.37], [0.0, -8.39, 15.37], [2.42, -6.99, 17.67], [0.0, -5.59, 17.67], [0.0, -11.19, 17.67], [-2.42, -9.79, 17.67], [4.84, -8.39, 19.97], [0.0, -8.39, 19.97], [0.0, -5.59, 22.27], [2.42, -6.99, 22.27], [-2.42, -9.79, 22.27], [0.0, -11.19, 22.27], [4.83, -8.41, 24.54], [-0.12, -8.33, 24.59], [2.22, -6.9, 26.57], [-0.19, -5.69, 27.14], [0.01, -11.21, 26.39], [-2.51, -9.9, 26.78], [-0.25, -10.33, 29.41], [2.3, -4.26, 6.53], [-0.05, -2.82, 8.6], [4.85, -13.98, 8.56], [-2.36, -6.95, 8.36], [-4.84, -5.59, 8.32], [-4.82, -8.38, 10.78], [-2.45, -4.21, 10.72], [-2.42, -1.4, 13.06], [0.0, -2.8, 13.06], [-4.84, -5.59, 13.06], [-2.42, -6.99, 13.06], [2.42, -4.2, 15.37], [-2.42, -4.2, 15.37], [0.0, -2.8, 17.67], [-2.42, -1.4, 17.67], [-2.42, -6.99, 17.67], [-4.84, -5.59, 17.67], [2.42, -4.2, 19.97], [-2.42, -4.2, 19.97], [-2.42, -1.4, 22.27], [0.0, -2.8, 22.27], [-4.84, -5.59, 22.27], [-2.42, -6.99, 22.27], [2.4, -4.18, 24.6], [-2.42, -4.25, 24.6], [0.01, -2.98, 26.81], [-2.31, -1.37, 26.76], [-2.53, -7.13, 27.03], [-4.87, -5.61, 26.79], [-2.89, -3.92, 29.26], [7.15, -12.65, 6.53], [4.8, -11.21, 8.6], [2.43, -9.78, 8.56], [2.49, -15.34, 8.36], [0.0, -13.98, 8.32], [0.02, -16.77, 10.78], [2.39, -12.6, 10.72], [2.42, -9.79, 13.06], [4.84, -11.19, 13.06], [0.0, -13.98, 13.06], [2.42, -15.38, 13.06], [0.0, 0.0, 15.37], [2.42, -12.59, 15.37], [4.84, -11.19, 17.67], [2.42, -9.79, 17.67], [2.42, -15.38, 17.67], [0.0, -13.98, 17.67], [0.0, 0.0, 19.97], [2.42, -12.59, 19.97], [2.42, -9.79, 22.27], [4.84, -11.19, 22.27], [0.0, -13.98, 22.27], [2.42, -15.38, 22.27], [0.04, -16.75, 24.59], [2.49, -12.6, 24.51], [5.05, -11.03, 26.81], [2.42, -9.72, 26.7], [2.38, -15.36, 26.83], [0.12, -13.84, 27.24], [2.86, -12.34, 28.73], [0.14, -9.15, 49.48], [-4.33, -3.33, 49.48], [-3.38, -5.65, 49.24], [1.68, -11.11, 49.24], [-1.38, -7.51, 48.71], [2.28, -13.79, 48.72], [-1.21, -10.33, 48.31], [-2.63, -2.76, 48.32], [1.75, -8.39, 48.21], [-5.78, -4.34, 48.22], [-2.15, -6.15, 48.29], [1.49, -12.44, 48.29], [-0.08, -12.75, 48.08], [-1.09, -4.94, 48.08], [-0.04, -2.57, 48.07], [4.61, -8.28, 48.06], [3.66, -10.22, 47.81], [-5.15, -6.92, 47.81], [-1.31, -11.79, 47.59], [-1.3, -3.39, 47.6], [5.12, -12.14, 47.44], [-4.22, -9.14, 47.44], [2.12, -11.99, 46.82], [-2.85, -6.47, 46.81], [-5.84, -4.03, 46.62], [1.5, -8.18, 46.62], [3.77, -13.86, 46.34], [-2.06, -8.83, 46.35], [0.22, -9.03, 46.18], [-4.46, -3.34, 46.17], [0.21, -15.62, 46.25], [1.25, -6.63, 46.25], [2.26, -5.38, 46.08], [5.89, -11.68, 46.08], [-1.63, -3.29, 46.0], [-1.23, -11.45, 45.99], [-5.78, -5.45, 45.85], [2.71, -8.95, 45.85], [1.5, -4.02, 45.65], [5.09, -10.35, 45.64], [-3.84, -10.0, 45.0], [5.68, -12.9, 45.0], [1.09, -10.86, 44.75], [-3.31, -5.0, 44.75], [0.07, -2.57, 44.41], [4.55, -8.37, 44.41], [-2.23, -7.59, 44.18], [2.78, -13.06, 44.18], [-0.32, -9.35, 43.39], [-3.86, -2.98, 43.41], [-0.29, -12.13, 43.3], [-1.52, -4.44, 43.3], [2.93, -10.16, 43.21], [-4.83, -6.24, 43.21], [-1.08, -7.96, 43.08], [2.54, -14.25, 43.08], [0.96, -14.53, 42.87], [-0.06, -6.72, 42.88], [0.93, -4.32, 42.88], [5.63, -9.97, 42.87], [4.78, -12.06, 42.83], [-4.1, -8.8, 42.83], [-0.24, -13.51, 42.45], [-0.34, -5.18, 42.46], [-0.94, -1.52, 42.4], [-3.11, -11.16, 42.4], [3.19, -13.68, 41.68], [-1.91, -8.23, 41.67], [-4.78, -5.89, 41.62], [2.59, -10.03, 41.62], [-2.53, -3.14, 41.25], [-0.92, -10.6, 41.25], [1.32, -10.89, 41.19], [-3.38, -5.24, 41.21], [-5.98, -4.88, 41.2], [2.3, -8.48, 41.2], [3.33, -7.25, 41.0], [-0.3, -0.96, 41.0], [-0.68, -5.05, 40.87], [-0.19, -13.16, 40.86], [-4.73, -7.28, 40.78], [3.78, -10.76, 40.78], [2.57, -5.86, 40.69], [6.11, -12.22, 40.67], [-2.8, -11.84, 39.89], [-0.51, -2.13, 39.89], [2.17, -12.65, 39.65], [-2.3, -6.83, 39.65], [1.12, -4.37, 39.35], [5.59, -10.19, 39.35], [-1.17, -9.38, 39.11], [-3.47, -2.29, 39.12], [0.72, -11.16, 38.32], [-2.82, -4.79, 38.34], [0.76, -13.94, 38.23], [-0.48, -6.25, 38.23], [3.97, -11.97, 38.14], [-3.79, -8.05, 38.14], [-0.03, -9.77, 38.01], [-3.68, -3.47, 38.01], [-5.26, -3.75, 37.8], [0.99, -8.53, 37.81], [1.98, -6.13, 37.81], [6.68, -11.78, 37.8], [-1.44, -1.29, 37.76], [-3.05, -10.61, 37.76], [0.81, -15.32, 37.38], [0.7, -6.99, 37.39], [0.1, -3.33, 37.33], [-2.06, -12.98, 37.33], [-3.03, -2.9, 36.61], [-0.86, -10.04, 36.6], [-3.74, -7.7, 36.55], [3.64, -11.84, 36.55], [-1.48, -4.95, 36.17], [0.13, -12.41, 36.18], [2.37, -12.7, 36.12], [-2.34, -7.05, 36.14], [-4.93, -6.69, 36.13], [3.35, -10.29, 36.13], [4.38, -9.06, 35.93], [0.75, -2.77, 35.92], [0.37, -6.86, 35.8], [0.86, -14.97, 35.79], [-3.69, -9.09, 35.71], [4.82, -12.57, 35.71], [3.62, -7.67, 35.61], [-0.11, -1.44, 35.6], [-1.74, -13.62, 34.84], [0.49, -3.95, 34.84], [3.21, -14.48, 34.61], [-1.22, -8.62, 34.59], [2.18, -6.17, 34.27], [6.62, -12.0, 34.3], [-0.1, -11.25, 33.95], [-2.41, -4.13, 34.01], [1.81, -13.03, 33.26], [-1.76, -6.64, 33.34], [-5.4, -3.19, 33.1], [0.61, -8.07, 33.12], [4.84, -13.87, 32.97], [-2.71, -9.81, 33.1], [1.07, -11.65, 32.87], [-2.62, -5.35, 32.95], [-4.22, -5.64, 32.79], [2.06, -10.38, 32.68], [3.05, -7.92, 32.67], [0.42, -0.99, 32.7], [-0.45, -3.12, 32.67], [-1.97, -12.39, 32.67], [-5.39, -4.63, 32.31], [1.78, -8.82, 32.28], [1.14, -5.02, 32.33], [-1.15, -14.75, 32.35], [-1.93, -4.85, 31.53], [0.3, -12.03, 31.45], [-2.65, -9.4, 31.52], [4.57, -13.71, 31.38], [-0.3, -6.69, 31.11], [1.07, -14.42, 31.19], [3.27, -14.34, 30.65], [-1.29, -8.68, 31.08], [-3.85, -8.38, 31.14], [4.32, -12.11, 31.03], [5.39, -10.88, 30.89], [1.85, -4.51, 30.89], [1.46, -8.7, 30.69], [-5.29, -4.29, 30.72], [-2.56, -10.82, 30.72], [-1.46, -1.87, 30.65], [4.65, -9.51, 30.48], [0.98, -3.21, 30.53], [6.63, -11.48, 30.03], [1.75, -5.88, 30.03], [3.2, -7.73, 29.37], [0.3, -1.09, 29.36]], "largest_force_eV_per_A": 0.058}, "notes_on_the_results": {"warnings": ["BaAgSb's bare levels, and so the dipole, are those of its partly filled plane, and may be far from a real surface's. So may the line-up, where the crystals hardly bond.", "The slab of La₂Si₂O₇ carries a field, by which its levels are put 0.12 eV lower at the interface than in its middle. The values are less sure for that.", "La₂Si₂O₇'s bare levels, and so the dipole, are those of its partly filled plane, and may be far from a real surface's. So may the line-up, where the crystals hardly bond.", "The joined cell has rearranged, moving an atom of Ba in BaAgSb by 2.0 Å, and another search could end elsewhere."]}, "run_times": ["structure search with the learned potential PET-MAD and D3 (266 atoms): 1,111 s on 16 vCPUs (AMD EPYC).", "r²SCAN+rVV10 potentials and edges of a bulk crystal in our DFT code, 2 runs (6 to 44 atoms): 6 to 11 s each on 16 vCPUs (AMD EPYC).", "HSE06 band edges of a bulk crystal in our DFT code (6 atoms): 11 s on 16 vCPUs (AMD EPYC).", "HSE06 band edges of a bulk crystal in our DFT code (44 atoms): 19 s on 60 vCPUs (AMD EPYC).", "r²SCAN+rVV10 relaxation of a slab in our DFT code (266 atoms): 2,439 s on 60 vCPUs (AMD EPYC).", "r²SCAN+rVV10 single point of a slab in our DFT code (266 atoms): 3,828 s on 60 vCPUs (Intel Xeon).", "r²SCAN+rVV10 relaxation of a slab in our DFT code, 2 runs (90 to 176 atoms): 115 to 384 s each on 16 vCPUs (AMD EPYC, Intel Xeon).", "r²SCAN+rVV10 single point of a slab in our DFT code, 2 runs (90 to 176 atoms): 103 to 167 s each on 16 vCPUs (AMD EPYC).", "r²SCAN+rVV10 relaxation of a slab in our DFT code, with no result as it stopped with an error, 2 runs: 547 to 564 s each on 16 vCPUs (Intel Xeon)."]}